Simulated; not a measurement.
{"material": "P-4m2 AlInAs₂(112) [zincblende (110)] on P2₁/c Pb₂O₃(10-1)", "family": "junctions of semiconductors and insulators", "design": {"substrate": "Pb2O3", "film": "AlInAs2", "fit": 1}, "method": "One abrupt interface between two stoichiometric slabs in vacuum, at 0 K, with the film strained to the substrate. Indices are on the axes of each space group's standard setting. Each crystal was relaxed beforehand in r²SCAN+rVV10 in VASP. The learned potential PET-MAD ranked its faces and endings, and with D3 chose the arrangement, and but for magnetic metals and some other magnets set the film's thinning and inner displacements and each slab's far face, which DFT holds as they are. r²SCAN+rVV10 in our DFT code (PAW, 480 eV, dipole correction) relaxed up to 6 Å on each side of the interface, and the same atoms of each slab alone, for up to three pairs of endings. The values are those of the pair with the highest work of separation less the cost of its two cuts, which is the potential's less what the bare slabs gain in DFT. Band edges are those of the unstrained bulk crystals in HSE06, plus any spin–orbit shift from r²SCAN in VASP, lined up by the atoms' potentials in each slab's middle, and followed to the interface along any field there.", "check_against_measurements": {"summary": "The valence offsets were compared with published measurements on 103 pairs, whatever face was measured, and the conduction offsets on 40, many of them derived from measured gaps. They were 0.91 and 0.93 eV off (root mean square). Half of the valence offsets were within 0.38 eV, but 19 missed by over 1 eV, and the worst by 3.9 eV. Sorted afterwards, those with a face that is said to be made neutral by a partly filled plane, or with a warning of a field, did no better than predicting no change, and those with a gap of over 6 eV were about 1.2 eV off. The work and the dipole are unchecked. About a fifth of the library was added after this comparison: most of its magnets, ordered alloys and semimetals, every crystal of over 24 atoms, and those with Pr, Nd or a noble gas.", "properties": {"valence offset": {"bar": "missed, with a mean error in a change of 0.92 eV, against a bar of 0.35 and 1.76 for predicting no change", "least_change_taken_as_resolved": "0.95 eV"}, "conduction offset": {"bar": "missed, with a mean error in a change of 0.70 eV, against a bar of 0.35 and 1.42 for predicting no change", "least_change_taken_as_resolved": "0.95 eV"}}}, "warnings": ["AlInAs₂ is a small ordered cell, which stands for a crystal whose mixed atoms are usually disordered. Its gap and band edges may differ from a random one's by a few tenths of an eV.", "Nothing tests how far the two crystals would react in time, or whether this interface could be grown. Other faces, endings or oxygen contents can give very different values."], "substrate": {"formula": "Pb2O3", "space_group": "P2_1/c", "lattice_lengths_A": [7.562, 5.659, 7.824], "face": "(10-1)", "cells_in_the_ending": 1, "outer_planes_before_relaxing": "O, O₂ at 0.5 Å, Pb₂ at 1.1 Å, Pb₂ at 1.5 Å", "on_the_relaxed_bare_face": "each element's outermost atom lies at a depth of 0.0 Å for O and 0.9 Å for Pb", "hse06_gap_eV": 1.99, "r2scan_rvv10_gap_without_spin_orbit_coupling_eV": 1.41, "spin_orbit_coupling_included": true, "bare_ionisation_energy_eV": 6.59, "bare_electron_affinity_eV": 4.6}, "film": {"formula": "AlInAs2", "space_group": "P-4m2", "lattice_lengths_A": [4.14, 4.14, 5.898], "face": "(112)", "cells_in_the_ending": 1, "outer_planes_before_relaxing": "AlInAs₂, AlInAs₂ at 2.2 Å", "on_the_relaxed_bare_face": "each element's outermost atom lies at a depth of 0.0 Å for As, 0.7 Å for In and 0.8 Å for Al", "note": "The lattice lengths are the unstrained crystal's, and the bare levels the strained film's.", "hse06_gap_eV": 1.4, "r2scan_rvv10_gap_without_spin_orbit_coupling_eV": 1.22, "spin_orbit_coupling_included": true, "bare_ionisation_energy_eV": 5.33, "bare_electron_affinity_eV": 3.93}, "fit": "1 cell of AlInAs₂(112) on 1 of Pb₂O₃(10-1), with [1-10] along [010], in 48.0 Å² and 114 atoms; the film is strained by +2.2% and −3.4% in the plane and +1.0% along its normal", "values": {"valence_offset_eV": 1.29, "conduction_offset_eV": 0.7, "work_of_separation_J_per_m2": 1.74, "shortest_distance_across_A": 1.76, "interface_dipole_eV": 0.03, "alignment": "staggered (type II), with the lower conduction edge in Pb₂O₃ and the higher valence edge in AlInAs₂"}, "standard_errors": {}, "definitions": {"valence_offset_eV": "The film's valence edge less the substrate's.", "conduction_offset_eV": "The film's conduction edge less the substrate's.", "work_of_separation_J_per_m2": "The energy to part the interface into two relaxed slabs, with the film still strained.", "shortest_distance_across_A": "The shortest distance between an atom of the substrate and one of the film.", "interface_dipole_eV": "How far joining raises the film's levels against the substrate's, from where a common vacuum level puts them."}, "search": ["the learned potential PET-MAD, with D3's dispersion, relaxed 32 placings, and has a work of separation of 1.79 J/m² for this one", "Pb₂O₃ ends, before relaxing and in one cell of its face, in O, O₂ at 0.5 Å, Pb₂ at 1.1 Å, Pb₂ at 1.5 Å", "AlInAs₂ ends, before relaxing and in one cell of its face, in AlInAs₂, AlInAs₂ at 2.2 Å", "AlInAs₂'s indices are on its ordered cell's axes, and its (112) is the (110) face of its parent zincblende"], "other_endings": [], "bonding": "shortest distance across 1.76 Å (Al–O, the film's atom first); contacts within 1.17 times their covalent radii and 0.7 Å of both atoms' shortest: Al–O 2.1 per nm² at 1.76 Å, As–O 2.1 per nm² at 1.82 Å, In–O 2.1 per nm² at 2.09 Å", "structure": {"cell_A": [[5.659, 0.0, 0.0], [0.0, 8.49, 0.0], [0.0, 0.0, 57.6]], "symbols": "O O O Pb Pb Pb Pb O O O O O O Pb Pb Pb Pb O O O O O O Pb Pb Pb Pb O O O O O O Pb Pb Pb Pb O O O O O O Pb Pb Pb Pb O O O O O O Pb Pb Pb Pb O O O O O O Pb Pb Pb Pb O O O As In Al As As In Al As As In Al As As In Al As As In Al As As In Al As As In Al As As In Al As As In Al As As In Al As As In Al As", "substrate_atoms": 70, "positions_from_the_learned_potential_A": [[2.23, 5.74, 6.62], [4.98, 4.03, 6.84], [2.04, 2.29, 7.17], [4.13, 1.86, 7.56], [4.07, 5.79, 7.63], [1.28, 4.14, 7.74], [1.31, 7.99, 7.72], [3.53, 7.78, 8.24], [0.3, 6.04, 8.63], [3.04, 4.65, 9.13], [0.34, 3.17, 9.53], [3.41, 1.76, 9.88], [0.76, 0.1, 10.01], [4.25, 8.08, 10.59], [4.23, 3.64, 10.69], [1.45, 1.86, 10.96], [1.47, 5.86, 11.04], [4.93, 5.43, 11.54], [2.31, 3.71, 11.73], [5.28, 2.35, 12.15], [2.45, 0.83, 12.7], [5.14, 7.97, 13.12], [2.11, 6.28, 13.37], [4.3, 5.81, 13.82], [4.27, 1.36, 13.85], [1.39, 8.08, 14.21], [1.36, 3.63, 14.24], [3.55, 3.16, 14.69], [0.52, 1.46, 14.94], [3.21, 0.11, 15.36], [0.38, 7.08, 15.91], [3.35, 5.73, 16.32], [0.72, 4.04, 16.57], [4.19, 3.57, 17.03], [4.22, 7.61, 17.06], [1.44, 5.84, 17.41], [1.47, 1.39, 17.44], [4.94, 0.91, 17.9], [2.31, 7.71, 18.14], [5.28, 6.36, 18.56], [2.45, 4.84, 19.11], [5.14, 3.49, 19.53], [2.11, 1.8, 19.78], [4.3, 1.32, 20.23], [4.27, 5.36, 20.26], [1.39, 3.6, 20.62], [1.36, 7.64, 20.65], [3.55, 7.16, 21.1], [0.52, 5.47, 21.35], [3.21, 4.12, 21.77], [0.38, 2.6, 22.32], [3.35, 1.25, 22.74], [0.73, 7.98, 23.02], [4.18, 7.62, 23.49], [4.24, 3.13, 23.48], [1.43, 1.34, 23.81], [1.43, 5.47, 23.64], [4.98, 4.92, 24.34], [2.33, 3.2, 24.61], [5.31, 1.88, 24.95], [2.47, 0.35, 25.49], [5.22, 7.6, 26.01], [2.06, 5.69, 26.08], [4.26, 5.47, 26.77], [4.25, 1.11, 26.89], [1.45, 7.59, 26.84], [1.31, 3.52, 26.63], [3.24, 3.44, 27.79], [0.83, 0.83, 28.15], [3.16, 7.31, 28.17], [1.05, 1.35, 50.98], [2.15, 7.58, 50.24], [2.15, 3.38, 50.19], [0.88, 5.36, 50.81], [4.0, 3.44, 48.62], [5.43, 1.24, 48.66], [5.41, 5.46, 48.63], [4.02, 7.5, 48.44], [1.15, 5.55, 46.57], [2.54, 3.32, 46.43], [2.58, 7.58, 46.44], [1.14, 1.11, 46.4], [4.0, 7.66, 44.45], [5.4, 5.44, 44.36], [5.42, 1.19, 44.36], [4.01, 3.22, 44.28], [1.17, 1.27, 42.35], [2.57, 7.54, 42.26], [2.59, 3.3, 42.26], [1.18, 5.32, 42.18], [4.0, 3.38, 40.25], [5.4, 1.16, 40.16], [5.42, 5.4, 40.17], [4.01, 7.43, 40.08], [1.17, 5.49, 38.15], [2.57, 3.27, 38.07], [2.59, 7.51, 38.07], [1.18, 1.05, 37.98], [4.0, 7.59, 36.05], [5.4, 5.38, 35.97], [5.42, 1.13, 35.97], [4.01, 3.15, 35.88], [1.13, 1.22, 33.93], [2.55, 7.51, 33.88], [2.58, 3.22, 33.88], [1.21, 5.26, 33.82], [4.02, 3.34, 31.9], [5.37, 1.1, 31.69], [5.47, 5.33, 31.8], [4.05, 7.33, 31.76], [0.87, 5.49, 29.65], [2.56, 3.48, 29.75], [2.58, 7.23, 29.83], [1.52, 1.01, 29.79]], "relaxed_positions_A": [[2.23, 5.74, 6.62], [4.98, 4.03, 6.84], [2.04, 2.29, 7.17], [4.13, 1.86, 7.56], [4.07, 5.79, 7.63], [1.28, 4.14, 7.74], [1.31, 7.99, 7.72], [3.53, 7.78, 8.24], [0.3, 6.04, 8.63], [3.04, 4.65, 9.13], [0.34, 3.17, 9.53], [3.41, 1.76, 9.88], [0.76, 0.1, 10.01], [4.25, 8.08, 10.59], [4.23, 3.64, 10.69], [1.45, 1.86, 10.96], [1.47, 5.86, 11.04], [4.93, 5.43, 11.54], [2.31, 3.71, 11.73], [5.28, 2.35, 12.15], [2.45, 0.83, 12.7], [5.14, 7.97, 13.12], [2.11, 6.28, 13.37], [4.3, 5.81, 13.82], [4.27, 1.36, 13.85], [1.39, 8.08, 14.21], [1.36, 3.63, 14.24], [3.55, 3.16, 14.69], [0.52, 1.46, 14.94], [3.21, 0.11, 15.36], [0.38, 7.08, 15.91], [3.35, 5.73, 16.32], [0.72, 4.04, 16.57], [4.19, 3.57, 17.03], [4.22, 7.61, 17.06], [1.44, 5.84, 17.41], [1.47, 1.39, 17.44], [4.94, 0.91, 17.9], [2.31, 7.71, 18.14], [5.28, 6.36, 18.56], [2.45, 4.84, 19.11], [5.14, 3.49, 19.53], [2.11, 1.8, 19.78], [4.3, 1.32, 20.23], [4.27, 5.36, 20.26], [1.39, 3.6, 20.62], [1.36, 7.64, 20.65], [3.55, 7.16, 21.1], [0.52, 5.47, 21.35], [3.21, 4.12, 21.77], [0.38, 2.6, 22.32], [3.35, 1.25, 22.74], [0.72, 7.99, 22.98], [4.2, 7.62, 23.55], [4.24, 3.13, 23.49], [1.42, 1.33, 23.81], [1.45, 5.45, 23.66], [5.0, 4.91, 24.32], [2.31, 3.21, 24.59], [5.28, 1.84, 24.92], [2.44, 0.33, 25.47], [5.19, 7.61, 25.96], [2.07, 5.67, 26.06], [4.26, 5.47, 26.81], [4.23, 1.09, 26.9], [1.42, 7.56, 26.83], [1.29, 3.51, 26.64], [3.24, 3.45, 27.74], [0.82, 0.81, 28.08], [3.2, 7.3, 28.13], [1.06, 1.34, 50.96], [2.17, 7.57, 50.22], [2.17, 3.37, 50.17], [0.89, 5.35, 50.79], [4.01, 3.43, 48.6], [5.44, 1.23, 48.64], [5.43, 5.45, 48.61], [4.03, 7.49, 48.43], [1.17, 5.54, 46.55], [2.56, 3.32, 46.41], [2.59, 7.57, 46.42], [1.15, 1.1, 46.38], [4.02, 7.65, 44.43], [5.41, 5.43, 44.34], [5.43, 1.18, 44.34], [4.02, 3.21, 44.26], [1.19, 1.27, 42.33], [2.58, 7.54, 42.24], [2.6, 3.29, 42.25], [1.19, 5.32, 42.16], [4.02, 3.37, 40.23], [5.41, 1.15, 40.15], [5.43, 5.4, 40.15], [4.02, 7.42, 40.06], [1.19, 5.48, 38.13], [2.58, 3.26, 38.05], [2.6, 7.5, 38.05], [1.19, 1.04, 37.96], [4.02, 7.59, 36.03], [5.41, 5.37, 35.95], [5.43, 1.12, 35.95], [4.02, 3.15, 35.86], [1.15, 1.22, 33.9], [2.56, 7.51, 33.87], [2.6, 3.23, 33.86], [1.22, 5.27, 33.79], [4.03, 3.36, 31.85], [5.38, 1.11, 31.67], [5.49, 5.36, 31.78], [4.05, 7.35, 31.73], [0.87, 5.52, 29.59], [2.56, 3.5, 29.72], [2.61, 7.25, 29.79], [1.52, 1.02, 29.75]], "largest_force_eV_per_A": 0.025}, "run_times": ["structure search with the learned potential PET-MAD and D3 (114 atoms): 333 s on 16 vCPUs (AMD EPYC).", "r²SCAN+rVV10 potentials and edges of a bulk crystal in our DFT code, 2 runs (4 to 20 atoms): 4 to 25 s each on 16 vCPUs (AMD EPYC, Intel Xeon).", "HSE06 band edges of a bulk crystal in our DFT code (20 atoms): 13 s on 60 vCPUs (AMD EPYC).", "HSE06 band edges of a bulk crystal in our DFT code (4 atoms): 7 s on 16 vCPUs (AMD EPYC).", "r²SCAN+rVV10 relaxation of a slab in our DFT code, 3 runs (44 to 114 atoms): 47 to 691 s each on 16 vCPUs (Intel Xeon).", "r²SCAN+rVV10 single point of a slab in our DFT code, 3 runs (44 to 114 atoms): 50 to 354 s each on 16 vCPUs (AMD EPYC, Intel Xeon)."]}